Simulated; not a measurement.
{"material": "R-3m Ba₃V₂O₈(01-12) on F-43m AlAs(110)", "family": "junctions of semiconductors and insulators", "design": {"substrate": "AlAs", "film": "Ba3V2O8", "fit": 1}, "method": "One abrupt interface between two stoichiometric slabs in vacuum, at 0 K, with the film strained to the substrate. Each crystal was relaxed beforehand in r²SCAN+rVV10 in VASP. The learned potential PET-MAD ranked its faces and endings, and with D3 chose the arrangement, and but for a ferromagnet set the film's thinning and inner displacements and each slab's far face, which DFT holds as they are. r²SCAN+rVV10 in our DFT code (PAW, 480 eV, dipole correction) relaxed up to 6 Å on each side of the interface, and the same atoms of each slab alone, for up to three pairs of endings. The values are those of the pair with the highest work of separation less what its two cuts cost in the potential. Band edges are those of the unstrained bulk crystals in HSE06, plus any spin–orbit shift from r²SCAN in VASP, lined up by the atoms' potentials in each slab's middle, and followed to the interface along any field there.", "check_against_measurements": {"summary": "The valence offsets were compared with published measurements on 103 pairs, whatever face was measured, and the conduction offsets on 40, many of them derived from measured gaps. They were 0.91 and 0.93 eV off (root mean square). Half of the valence offsets were within 0.38 eV, but 19 missed by over 1 eV, and the worst by 3.9 eV. Sorted afterwards, those with a face that is said to be made neutral by a partly filled plane, or with a warning of a field, did no better than predicting no change, and those with a gap of over 6 eV were about 1.2 eV off. The work and the dipole are unchecked. About a fifth of the library was added after this comparison: most of its magnets, ordered alloys and semimetals, every crystal of over 24 atoms, and those with Pr, Nd or a noble gas.", "properties": {"valence offset": {"bar": "missed, with a mean error in a change of 0.92 eV, against a bar of 0.35 and 1.76 for predicting no change", "least_change_taken_as_resolved": "0.95 eV"}, "conduction offset": {"bar": "missed, with a mean error in a change of 0.70 eV, against a bar of 0.35 and 1.42 for predicting no change", "least_change_taken_as_resolved": "0.95 eV"}}}, "known_limit": "Our DFT code often warns that a k-mesh, which is shifted off Γ, lacks the crystal's symmetry. For 107 bulk crystals with that warning, the HSE06 gaps were within 0.1 eV of VASP's. Its effect on the slabs is untested.", "warnings": ["Nothing tests whether the two crystals would react, or whether this interface could be grown. Other faces, endings or oxygen contents can give very different values."], "substrate": {"formula": "AlAs", "space_group": "F-43m", "lattice_lengths_A": [5.667, 5.667, 5.667], "face": "(110)", "cells_in_the_ending": 1, "outer_planes_before_relaxing": "AlAs, AlAs at 2.0 Å", "hse06_gap_eV": 1.98, "spin_orbit_coupling_included": true, "bare_ionisation_energy_eV": 5.74, "bare_electron_affinity_eV": 3.76}, "film": {"formula": "Ba3V2O8", "space_group": "R-3m", "lattice_lengths_A": [5.751, 5.751, 21.286], "face": "(01-12)", "cells_in_the_ending": 1, "outer_planes_before_relaxing": "BaO, O at 0.5 Å, V at 1.2 Å, BaO₄ at 2.1 Å", "hse06_gap_eV": 5.34, "spin_orbit_coupling_included": true, "bare_ionisation_energy_eV": 6.8, "bare_electron_affinity_eV": 1.46}, "fit": "1 cell of Ba₃V₂O₈(01-12) on 2 of AlAs(110), with [2-1-10] along [001], in 45.4 Å² and 88 atoms; the film is strained by +2.3% and −1.5% in the plane and −0.2% along its normal", "values": {"valence_offset_eV": -3.63, "conduction_offset_eV": -0.26, "work_of_separation_J_per_m2": 1.27, "shortest_distance_across_A": 1.85, "interface_dipole_eV": -2.57, "alignment": "staggered (type II), with the lower conduction edge in Ba₃V₂O₈ and the higher valence edge in AlAs"}, "standard_errors": {}, "definitions": {"valence_offset_eV": "The film's valence edge less the substrate's.", "conduction_offset_eV": "The film's conduction edge less the substrate's.", "work_of_separation_J_per_m2": "The energy to part the interface into two relaxed slabs, with the film still strained.", "shortest_distance_across_A": "The shortest distance between an atom of the substrate and one of the film.", "interface_dipole_eV": "How far joining raises the film's levels against the substrate's, from where a common vacuum level puts them."}, "search": ["the learned potential PET-MAD, with D3's dispersion, relaxed 32 placings, and has a work of separation of 1.33 J/m² for this one", "AlAs ends, before relaxing and in one cell of its face, in AlAs, AlAs at 2.0 Å", "Ba₃V₂O₈ ends, before relaxing and in one cell of its face, in BaO, O at 0.5 Å, V at 1.2 Å, BaO₄ at 2.1 Å"], "other_endings": [], "bonding": "shortest distance across 1.85 Å (O–Al, the film's atom first); contacts within 1.17 times their covalent radii and 0.7 Å of both atoms' shortest: O–Al 4.4 per nm² at 1.85 Å, Ba–As 4.4 per nm² at 3.08–3.16 Å", "structure": {"cell_A": [[0.0, 5.667, 0.0], [-8.015, 0.0, 0.0], [0.0, 0.0, 50.4]], "symbols": "Al As Al As Al As Al As Al As Al As Al As Al As Al As Al As Al As Al As Al As Al As Al As Al As Al As Al As O Ba O V O O Ba O O V O Ba O O Ba O V O O Ba O O V O Ba O O Ba O V O O Ba O O V O Ba O O Ba O V O O Ba O O V O Ba O", "substrate_atoms": 36, "positions_from_the_learned_potential_A": [[-4.01, 5.24, 8.12], [-2.01, 4.08, 7.44], [-2.0, 2.85, 9.56], [-4.01, 1.43, 9.67], [-4.01, 5.65, 11.67], [-2.0, 4.22, 11.63], [-2.0, 2.83, 13.66], [-4.01, 1.42, 13.66], [-4.01, 0.0, 15.66], [-2.0, 4.25, 15.66], [-2.0, 2.83, 17.66], [-4.01, 1.42, 17.66], [-4.03, 5.67, 19.69], [-2.0, 4.28, 19.62], [-2.04, 2.79, 21.55], [-4.03, 1.4, 21.7], [-3.9, 5.6, 23.69], [-2.08, 4.03, 23.55], [-0.0, 5.24, 8.12], [-6.01, 4.08, 7.44], [-6.01, 2.85, 9.56], [-0.0, 1.43, 9.67], [-8.01, 5.65, 11.67], [-6.01, 4.22, 11.63], [-6.01, 2.83, 13.66], [0.0, 1.42, 13.66], [0.0, 0.0, 15.66], [-6.01, 4.25, 15.66], [-6.01, 2.83, 17.66], [-8.01, 1.42, 17.66], [-7.99, 0.01, 19.68], [-6.01, 4.23, 19.66], [-5.97, 2.91, 21.74], [-7.99, 1.47, 21.66], [-0.12, 5.51, 23.48], [-5.95, 4.3, 23.73], [-5.81, 3.11, 42.96], [-6.53, 0.24, 42.4], [-3.1, 3.09, 42.16], [-4.7, 3.08, 41.68], [-0.19, 1.63, 40.89], [-0.18, 4.53, 40.9], [-2.54, 0.25, 40.68], [-4.96, 4.51, 40.7], [-4.96, 1.64, 40.72], [-0.4, 3.08, 40.0], [-1.94, 3.09, 39.26], [-6.61, 0.25, 38.89], [-7.21, 3.09, 38.77], [-3.76, 0.24, 38.33], [-4.36, 3.08, 38.19], [-1.0, 0.27, 37.82], [-2.54, 0.26, 37.12], [-6.02, 4.51, 36.44], [-6.07, 1.6, 36.47], [-0.37, 3.09, 36.28], [-2.74, 1.65, 36.13], [-2.7, 4.56, 36.1], [-6.23, 0.23, 35.45], [-7.78, 0.26, 34.73], [-4.43, 3.09, 34.43], [-5.02, 0.21, 34.24], [-1.59, 3.13, 33.83], [-2.18, 0.24, 33.64], [-6.85, 3.04, 33.35], [-0.38, 3.09, 32.62], [-3.86, 1.68, 31.94], [-3.91, 4.43, 31.97], [-6.23, 0.25, 31.78], [-0.58, 4.48, 31.63], [-0.55, 1.73, 31.6], [-4.07, 3.07, 30.95], [-5.64, 3.04, 30.28], [-2.28, 0.24, 29.92], [-2.88, 3.1, 29.69], [-7.45, 0.25, 29.36], [-8.01, 3.07, 29.26], [-4.64, 0.19, 28.81], [-6.22, 0.22, 28.16], [-1.87, 4.6, 27.12], [-1.81, 1.61, 27.3], [-4.17, 3.08, 27.24], [-6.41, 1.66, 27.26], [-6.47, 4.44, 27.31], [-1.96, 0.34, 26.19], [-3.49, 0.6, 25.36], [-7.98, 3.02, 25.73], [-0.56, 0.52, 25.13]], "relaxed_positions_A": [[-4.01, 5.24, 8.12], [-2.01, 4.08, 7.44], [-2.0, 2.85, 9.56], [-4.01, 1.43, 9.67], [-4.01, 5.65, 11.67], [-2.0, 4.22, 11.63], [-2.0, 2.83, 13.66], [-4.01, 1.42, 13.66], [-4.01, 0.0, 15.66], [-2.0, 4.25, 15.66], [-2.0, 2.83, 17.66], [-4.01, 1.42, 17.66], [-4.03, 5.67, 19.68], [-2.0, 4.28, 19.63], [-2.04, 2.8, 21.57], [-4.02, 1.4, 21.71], [-3.89, 5.63, 23.71], [-2.09, 4.03, 23.6], [-0.0, 5.24, 8.12], [-6.01, 4.08, 7.44], [-6.01, 2.85, 9.56], [-0.0, 1.43, 9.67], [-8.01, 5.65, 11.67], [-6.01, 4.22, 11.63], [-6.01, 2.83, 13.66], [0.0, 1.42, 13.66], [0.0, 0.0, 15.66], [-6.01, 4.25, 15.66], [-6.01, 2.83, 17.66], [-8.01, 1.42, 17.66], [-7.99, 0.01, 19.68], [-6.01, 4.23, 19.67], [-5.96, 2.91, 21.74], [-7.99, 1.47, 21.68], [-0.12, 5.5, 23.48], [-5.94, 4.32, 23.75], [-5.83, 3.09, 42.92], [-6.56, 0.21, 42.36], [-3.13, 3.07, 42.12], [-4.72, 3.06, 41.64], [-0.21, 1.61, 40.85], [-0.21, 4.51, 40.86], [-2.57, 0.22, 40.64], [-4.98, 4.49, 40.66], [-4.98, 1.62, 40.68], [-0.42, 3.06, 39.96], [-1.96, 3.07, 39.22], [-6.64, 0.22, 38.85], [-7.24, 3.07, 38.73], [-3.78, 0.22, 38.29], [-4.39, 3.06, 38.14], [-1.02, 0.24, 37.78], [-2.56, 0.24, 37.07], [-6.04, 4.49, 36.4], [-6.1, 1.57, 36.42], [-0.4, 3.06, 36.24], [-2.77, 1.63, 36.08], [-2.73, 4.54, 36.06], [-6.26, 0.21, 35.41], [-7.8, 0.24, 34.69], [-4.46, 3.06, 34.39], [-5.04, 0.19, 34.19], [-1.62, 3.1, 33.79], [-2.2, 0.22, 33.6], [-6.88, 3.02, 33.3], [-0.4, 3.07, 32.58], [-3.88, 1.65, 31.9], [-3.94, 4.41, 31.92], [-6.25, 0.23, 31.74], [-0.61, 4.46, 31.59], [-0.57, 1.7, 31.56], [-4.1, 3.04, 30.91], [-5.68, 3.01, 30.29], [-2.3, 0.22, 29.84], [-2.91, 3.07, 29.65], [-7.5, 0.23, 29.32], [-8.02, 3.05, 29.19], [-4.7, 0.19, 28.88], [-6.24, 0.2, 28.15], [-1.86, 4.59, 27.15], [-1.78, 1.59, 27.31], [-4.14, 3.04, 27.1], [-6.39, 1.62, 27.23], [-6.45, 4.4, 27.31], [-1.94, 0.33, 26.2], [-3.48, 0.62, 25.39], [-7.95, 3.01, 25.68], [-0.54, 0.5, 25.15]], "largest_force_eV_per_A": 0.068}, "run_times": ["structure search with the learned potential PET-MAD and D3 (88 atoms): 159 s on 16 vCPUs (AMD EPYC).", "r²SCAN+rVV10 potentials and edges of a bulk crystal in our DFT code, 2 runs (2 to 13 atoms): 4 to 6 s each on 16 vCPUs (AMD EPYC).", "HSE06 band edges of a bulk crystal in our DFT code, 2 runs (2 to 13 atoms): 6 to 21 s each on 16 vCPUs (AMD EPYC).", "r²SCAN+rVV10 relaxation of a slab in our DFT code, 3 runs (36 to 88 atoms): 22 to 213 s each on 16 vCPUs (AMD EPYC).", "r²SCAN+rVV10 single point of a slab in our DFT code, 3 runs (36 to 88 atoms): 23 to 227 s each on 16 vCPUs (AMD EPYC, Intel Xeon)."]}